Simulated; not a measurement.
{"formula": "CaRu2GaP", "space_group": "I4mm", "property": "Bader charges", "method": {"name": "r²SCAN, with Bader's analysis of the density", "program": "our DFT code", "known_error": "In our tests on over 100 crystals, our DFT code's and VASP's mean charges of an element differed by 0.01 e in the median, and by about 0.3 e at most, in perchlorates, where our DFT code's match a calculation with all the electrons."}, "notes": ["A Bader charge is not an oxidation state: in a salt it's usually smaller, and in an alloy it also counts how the atoms share the space.", "Our own script averages the atoms' charges, and gives any maximum of the density on a bond between two like atoms of a non-metal or metalloid to those atoms.", "Electrons between the atoms, as in an electride, count as an atom's unless the density has a maximum there."], "structure": {"cell": {"a": 4.195, "c": 9.677}, "sites": [["Ca", "2a", 0, 0, 0], ["Ru", "4b", 0, 0.5, 0.2452], ["Ga", "2a", 0, 0, 0.3794], ["P", "2a", 0, 0, 0.6489]], "relaxed_in": "r²SCAN", "starting_structure": "a guess, made by putting other elements into another crystal's structure, and relaxing or resizing it with learned potentials"}, "values": {"mean_charges_e": {"Ca": 1.42, "Ru": -0.48, "Ga": 0.12, "P": -0.58}, "mean_basin_volumes_Å3": {"Ca": 13.1, "Ru": 19.2, "Ga": 16.0, "P": 17.6}}, "ground_state": {"method": "r²SCAN", "program": "our DFT code", "energy_above_hull_meV_per_atom": 0, "magnetic_order": "none"}, "run_times": {"this_property": ["Our DFT code, r²SCAN single point with Bader charges (5 atoms, 1,125 k-points): 19 s on 4 vCPUs (AMD EPYC)."]}}